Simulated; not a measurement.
{"series": "Pairs of B on a site of Ga with a defect on a site of N in wurtzite GaN, at the charge +2", "what_changes": "the partner", "about": "These values are gathered from the members' own records, and the series may have further members that aren't given here. A pair of members is compared in the methods that have both. The methods disagree on it if two put it in opposite orders, each by more than any stated margin, and it's otherwise too close to tell if one is within that margin. Signs are counted likewise. A percentage is null where the mean size is within the margin. Agreement between methods doesn't show that they're right.", "quantities": [{"quantity": "the relaxation volume with the Fermi level tied to the conduction band's edge, in Å³", "methods_and_checks": ["Plane-wave PAW DFT, from supercells' stresses, with each method on its own lattice. Against measurements, and as a share of their mean size, HSE06 missed the volumes of 12 dopants in Si, Ge, GaAs and diamond by 20% on average, the pressure shifts of 16 levels in Si, Ge, GaAs and InP by 19%, and the traceless dipoles of 6 defects in Si and diamond by 26%, with every clear sign right. Most of those levels' shifts are largely the band's own. No other host was checked, and so no oxide or nitride."], "members": [{"member": "As on a site of N", "HSE06": 20.4, "DD-r²SCAN": 20.0, "r²SCAN": 19.8}, {"member": "F on a site of N", "HSE06": 8.3, "DD-r²SCAN": 7.9, "r²SCAN": 7.7}], "agreement": {"margin": 0.7, "all methods": {"on_each_member's_sign": {"agree": 2, "disagree": 0}, "on_each_pair's_order": {"agree": 1, "disagree": 0}}, "DD-r²SCAN against HSE06": {"on_each_member's_sign": {"agree": 2, "disagree": 0}, "on_each_pair's_order": {"agree": 1, "disagree": 0}, "mean_difference": -0.4, "mean_absolute_difference_as_percent_of_the_mean_size": 2.8, "mean_absolute_difference_in_changes_between_members_as_percent_of_their_mean_size": 0.0}, "r²SCAN against HSE06": {"on_each_member's_sign": {"agree": 2, "disagree": 0}, "on_each_pair's_order": {"agree": 1, "disagree": 0}, "mean_difference": -0.6, "mean_absolute_difference_as_percent_of_the_mean_size": 4.2, "mean_absolute_difference_in_changes_between_members_as_percent_of_their_mean_size": 0.0}}}]}